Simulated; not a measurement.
{"film": "amorphous Sn–Zn oxide (Sn:Zn = 1:1)", "defect": "an oxygen vacancy", "series": "Oxygen vacancies in amorphous Sn–Zn oxide (Sn:Zn = 1:1), from site to site", "method": "Plane-wave PAW DFT in our DFT code, at the one k-point (¼, ¼, ¼) and at the film's own fixed lattice. r²SCAN found the structures, with the middle of a smooth cutoff at 330 eV in the searches and then at 540 eV. HSE06, DD-PBE0 and HISS are single points at those structures, at 510 eV. DD-PBE0 has 1/ε∞ = 0.263 of exact exchange, by the film's calculated ε∞, and HISS is a double range-separated hybrid. An even number of electrons was relaxed without spin, and then tested for a lower magnetic state in r²SCAN, but in the hybrids only at saddles with a narrow gap. \"HSE06, relaxed\" is no single point, but has each structure converged again in HSE06. At each charge DFT relaxed starting structures about the site, and for a full shell that stayed there a learned potential proposed more. The lowest form at the site was taken, which needn't be the lowest in the cell. Where hops were searched, it then settled, step by step, into any lower minimum that it reaches with its electrons kept, either over less than 0.2 eV or, if that minimum is no hop away, by a way no higher than its lowest hop. Values are for the settled form unless they say otherwise. A vacancy lies at that O site of the perfect film which is left over when all O are matched to those by the least movement, so it can move while trapped electrons stay on some of the same metals. An ionised one often settles at another site, and its main level then includes that move. Annealing, which wasn't done, would let an ionised one find lower sites and the glass close up further about it, and so raise its levels. Where no other start held two electrons, some moved metals or an O by 1 to 3 Å to make room for them, and how fast such a form arises is unknown. A hop moves an O or H by over 1.5 Å to another site, or changes what an H is bonded to. It keeps any trapped electrons at every minimum and saddle on its way, and in r²SCAN has a barrier back of at least 0.15 eV. Its barrier is r²SCAN's highest saddle over the start, with no zero-point energy or correction for images. Where it has several, those within 0.1 eV of that one were tested too, and some lower ones, as where its prefactor is large. Its rate adds the waiting time over any of them that lengthens the wait by a quarter or more in some method. An untested one may still be the slowest. A rate is along that one way, and counts no time in any minimum but the start. A hop's end may fall further. A single hop may be undone, so these aren't the activation energies of diffusion. Climbing-image nudged elastic bands (NEBs) ran towards the likeliest neighbouring minima. A saddle was sought at each hump, and any that converged was relaxed down both sides, until saddles, or NEBs with no hump, joined the two ends, or a few rounds had run. The lowest hops found are given, with each sort of end in turn. Rates are from harmonic transition-state theory with quantum modes and no thermal expansion, times Skodje and Truhlar's tunnelling factor for a parabolic barrier. A prefactor is one saddle's rate divided by exp(−barrier/kT), so it includes the zero-point energy, which the barrier leaves out. Every method's rate has r²SCAN's prefactor, in which any other mode within 15 cm⁻¹ of zero counts as 15. The modes are the whole cell's, at the lower cutoff. Structures and charges are r²SCAN's. A metal counts as bonded to O and to H within 2.6 and 2.35 Å for Sn and 2.5 and 2.25 Å for Zn. A bond to O is broken or made if it passes that by 0.15 Å on both sides. Coordinates are in Å from the O, the vacant site, the H or the middle of two H.", "film's_making": "The film is modelled by 6 cubic and periodic cells of 155 atoms, with no surface and no hydrogen of their own. They're fully oxidised (Sn at +4, Zn at +2), so no cation dopes them, and they have no carriers. A learned potential cooled each from a melt, at 30 K/ps from 1,900 to 700 K, at no pressure. Its cations began mixed at random, and cells so small can't show whether they would separate. r²SCAN relaxed the cells to zero pressure, though a cube keeps a shear stress, mostly of 1 to 2 GPa, and aged them: it put a vacancy (neutral, and +2) or a proton at each O, or a hydride beside each metal atom, relaxed, undid that and relaxed again, and kept forms that were over 0.04 eV lower with no O–O or metal–metal bond. A wider search can still find lower ones. A sputtered or ALD film isn't made so, and its structure may differ.", "known_errors": "A random sample of defects was repeated, across some tens of amorphous oxides of In or Sn with various other cations. At the same structures, 55 r²SCAN barriers differed in VASP by 0.04 eV (root mean square; 5% of their mean). Against the RPA at the same structures, 227 barriers differed by 14% of their mean in r²SCAN, 8% in HSE06, 7% in DD-PBE0 and 18% in HISS (root mean squares). On average r²SCAN's were 7% lower, and HISS's 7% higher. The following tests are of the same methods in amorphous In–Ga–Zn oxides, and not in this film. At 34 sites r²SCAN's search was repeated with twice the effort and another seed. Of their 50 lowest barriers, 37 stayed within 0.05 eV. The rest moved by a median of 24%, and three several-fold, mostly as the defect began in another form. At the full cutoff and with opposite finite differences, 12 hops' r²SCAN prefactors moved by 0.08 of a decade (root mean square; 20%), but the harmonic approximation itself wasn't tested. Converged again in cells eight times as large, in r²SCAN at the lower cutoff, 61 barriers moved by 0.10 eV (root mean square; 12% of their mean), and most where the defect rearranges the film widely. Nine more had saddles whose filled level lay over r²SCAN's conduction edge or within 0.3 eV of it, and at least four of those ionised. Even with their electrons kept at the defect, the nine fell by 25% on average (17% in HSE06 at those structures), and two by over 75%. ", "lab_check": "Nothing that this method gives for defects in this film has been checked against measurements. Against six measured amorphous oxides with Sn or Mg, HSE06's gaps were on average 31% too narrow, and HISS's and DD-PBE0's 12 and 15% off (root mean squares). What follows is of the same method in oxides of In, Ga and Zn alone. We found no measured barrier or rate that is known to be this defect's, so these values are unchecked. Models of films' anneals and transistors' drift that were built on like calculations have missed their tests against measurements.", "cell": {"atoms": "Sn31 Zn31 O93", "side_Å": 12.45, "film's_density_g/cm³": 6.2}, "site": "cell 3, site 106 (Sn2Zn), an O that was chosen at random, apart from its cell's others", "charges": [{"charge": "+2", "start": {"vacant_O_site_in_the_perfect_film": {"its_metals_(and_how_many_O_each_has)": "Zn at 1.88 Å (4 O), Sn at 2.00 Å (5 O), Sn at 2.03 Å (6 O)", "Bader_charge_e": -1.29, "electron's_potential_energy_over_the_mean_at_O_eV": -0.54}}, "search": "12 relaxations at neighbouring places, 19 NEBs and 16 saddles", "hops": [{"hop": "the vacancy moves", "saddles_on_the_way": 1, "film's_change": {"furthest_move": "O by 1.68 Å", "move_over_0.5_Å": "1 O and 1 Zn", "bonds_broken": "1 Sn–O and 1 Zn–O", "bonds_made": "1 Sn–O and 1 Zn–O"}, "saddle": {"its_unstable_mode_moves_most": "O", "moving_O's_metals": "Zn at 1.85 Å (4 O), Sn at 1.97 Å (5 O)", "atoms_within_3.5_Å_of_the_moving_O_xyz": "O 0.00 0.00 0.00; Zn 0.97 1.57 0.13; Sn 0.17 -1.77 -0.86; Sn 0.47 -1.44 2.36; O -0.13 -2.67 0.93; O 2.19 -1.61 -0.89; O -1.81 2.29 -0.51; O -1.28 -0.37 2.70; O 0.27 2.49 1.72; O -1.77 -2.09 -1.31; Sn -1.72 1.35 -2.32; O 3.19 0.76 0.71; Zn -0.33 1.26 3.24", "imaginary_wavenumber_cm⁻¹": 166}, "end": {"metals_about_the_emptied_site": "Sn2Zn2"}, "end_over_the_start_eV": {"r²SCAN": -0.76, "HSE06": -0.78, "DD-PBE0": -0.78, "HISS": -0.86, "HSE06, relaxed": -0.77}, "barrier_eV": {"r²SCAN": 0.27, "HSE06": 0.3, "DD-PBE0": 0.31, "HISS": 0.33, "HSE06, relaxed": 0.3}, "barrier's_range_across_methods": {"eV": 0.05, "percent_of_their_mean": 17}, "zero-point_change_eV": -0.02, "rates": {"100 °C": {"prefactor_THz": 16.0, "log10_of_the_rate_per_second": {"r²SCAN": 9.5, "HSE06": 9.1, "DD-PBE0": 9.1, "HISS": 8.8, "HSE06, relaxed": 9.2}, "range_in_decades": 0.7}, "250 °C": {"prefactor_THz": 16.0, "log10_of_the_rate_per_second": {"r²SCAN": 10.5, "HSE06": 10.3, "DD-PBE0": 10.2, "HISS": 10.0, "HSE06, relaxed": 10.3}, "range_in_decades": 0.5}, "400 °C": {"prefactor_THz": 15.0, "log10_of_the_rate_per_second": {"r²SCAN": 11.1, "HSE06": 10.9, "DD-PBE0": 10.9, "HISS": 10.7, "HSE06, relaxed": 10.9}, "range_in_decades": 0.4}}}, {"hop": "the vacancy moves", "saddles_on_the_way": 1, "at_the_highest": "a rearrangement on the way", "film's_change": {"furthest_move": "O by 2.24 Å", "move_over_0.5_Å": "2 O and 2 Zn", "bonds_broken": "1 Sn–O and 3 Zn–O", "bonds_made": "1 Sn–O and 2 Zn–O"}, "saddle": {"its_unstable_mode_moves_most": "O", "moving_O's_metals": "Sn at 2.02 Å (5 O), Sn at 2.10 Å (6 O)", "atoms_within_3.5_Å_of_the_moving_O_xyz": "O 0.00 0.00 0.00; Sn 1.88 -0.40 0.60; Sn 0.08 -0.84 -1.93; O 2.05 -0.95 -1.35; Zn -2.23 -1.47 0.26; O 0.31 1.21 -2.42; Sn -0.09 2.57 -0.99; O -1.98 -0.91 -1.83; O -1.99 2.12 -0.49; O 1.44 -1.33 2.32; O 2.14 1.17 1.90; O -3.34 0.04 0.09; O -1.17 -3.01 0.93; Zn -0.26 -2.21 2.55; O 0.09 -2.93 -1.85", "imaginary_wavenumber_cm⁻¹": 116}, "end": {"metals_about_the_emptied_site": "Sn2Zn"}, "end_over_the_start_eV": {"r²SCAN": -0.04, "HSE06": -0.14, "DD-PBE0": -0.16, "HISS": -0.25, "HSE06, relaxed": -0.15}, "barrier_eV": {"r²SCAN": 0.43, "HSE06": 0.5, "DD-PBE0": 0.5, "HISS": 0.58, "HSE06, relaxed": 0.5}, "barrier's_range_across_methods": {"eV": 0.15, "percent_of_their_mean": 30}, "zero-point_change_eV": -0.02, "rates": {"100 °C": {"prefactor_THz": 30.0, "log10_of_the_rate_per_second": {"r²SCAN": 7.7, "HSE06": 6.8, "DD-PBE0": 6.7, "HISS": 5.7, "HSE06, relaxed": 6.8}, "range_in_decades": 2.0}, "250 °C": {"prefactor_THz": 30.0, "log10_of_the_rate_per_second": {"r²SCAN": 9.4, "HSE06": 8.7, "DD-PBE0": 8.6, "HISS": 7.9, "HSE06, relaxed": 8.7}, "range_in_decades": 1.5}, "400 °C": {"prefactor_THz": 30.0, "log10_of_the_rate_per_second": {"r²SCAN": 10.3, "HSE06": 9.8, "DD-PBE0": 9.7, "HISS": 9.1, "HSE06, relaxed": 9.8}, "range_in_decades": 1.1}}}, {"hop": "the vacancy moves", "saddles_on_the_way": 1, "film's_change": {"furthest_move": "O by 2.38 Å", "move_over_0.5_Å": "9 O, 5 Zn and 1 Sn", "bonds_broken": "4 Sn–O and 9 Zn–O", "bonds_made": "3 Sn–O and 8 Zn–O"}, "saddle": {"its_unstable_mode_moves_most": "O", "moving_O's_metals": "Sn at 1.96 Å (5 O), Zn at 1.98 Å (4 O), Zn at 2.01 Å (4 O)", "atoms_within_3.5_Å_of_the_moving_O_xyz": "O 0.00 0.00 0.00; Sn -0.50 0.15 -1.89; Zn 1.79 0.51 0.66; Zn -1.44 0.14 1.39; O 1.98 -1.37 1.13; O -2.40 -0.40 -1.41; O 0.65 1.90 -2.01; O -2.45 1.55 0.45; O 1.33 1.50 2.24; Sn 1.40 -2.84 -0.21; O -0.54 -3.05 -0.75; O -0.28 -1.36 3.09; O -0.21 -1.35 -3.20", "imaginary_wavenumber_cm⁻¹": 70}, "end": {"metals_about_the_emptied_site": "Sn2Zn2"}, "end_over_the_start_eV": {"r²SCAN": -0.87, "HSE06": -0.92, "DD-PBE0": -0.93, "HISS": -0.98, "HSE06, relaxed": -0.92}, "barrier_eV": {"r²SCAN": 0.75, "HSE06": 0.82, "DD-PBE0": 0.83, "HISS": 0.93, "HSE06, relaxed": 0.81}, "barrier's_range_across_methods": {"eV": 0.18, "percent_of_their_mean": 22}, "zero-point_change_eV": -0.04, "rates": {"100 °C": {"prefactor_THz": 120.0, "log10_of_the_rate_per_second": {"r²SCAN": 3.9, "HSE06": 3.0, "DD-PBE0": 2.9, "HISS": 1.5, "HSE06, relaxed": 3.1}, "range_in_decades": 2.4}, "250 °C": {"prefactor_THz": 110.0, "log10_of_the_rate_per_second": {"r²SCAN": 6.8, "HSE06": 6.2, "DD-PBE0": 6.1, "HISS": 5.0, "HSE06, relaxed": 6.2}, "range_in_decades": 1.7}, "400 °C": {"prefactor_THz": 100.0, "log10_of_the_rate_per_second": {"r²SCAN": 8.4, "HSE06": 7.9, "DD-PBE0": 7.8, "HISS": 7.0, "HSE06, relaxed": 7.9}, "range_in_decades": 1.3}}}]}, {"charge": "0", "start": {"vacant_O_site_in_the_perfect_film": {"its_metals_(and_how_many_O_each_has)": "Zn at 1.88 Å (4 O), Sn at 2.00 Å (5 O), Sn at 2.03 Å (6 O)", "Bader_charge_e": -1.29, "electron's_potential_energy_over_the_mean_at_O_eV": -0.54}, "trapped_electrons": {"of_the_highest_filled_level": "Sn with 5 O has 22% (and gains 0.85 e), Sn with 5 O has 8% (and gains 0.29 e)", "closest_of_those_metals": "Sn–Sn at 3.16 Å, against 3.63 in the perfect film"}}, "search": "13 relaxations at neighbouring places, 17 NEBs and 14 saddles", "ionising": "It can give electrons to the conduction band. In r²SCAN the lowest such way found has its top 0.44 eV over the start. That is only an upper bound, and has no rate, since the band lies well over its true edge at this k-point. That way is lower than any hop that was found at this charge, so in r²SCAN it would probably ionise first.", "hops": [{"hop": "the vacancy moves", "saddles_on_the_way": 1, "film's_change": {"furthest_move": "O by 2.92 Å", "move_over_0.5_Å": "3 O and 3 Zn", "bonds_broken": "2 Sn–O and 4 Zn–O", "bonds_made": "4 Sn–O and 5 Zn–O"}, "saddle": {"its_unstable_mode_moves_most": "O", "moving_O's_metals": "Zn at 1.94 Å (4 O), Sn at 2.13 Å (6 O), Sn at 2.31 Å (5 O), Zn at 2.44 Å (4 O)", "atoms_within_3.5_Å_of_the_moving_O_xyz": "O 0.00 0.00 0.00; Zn -0.12 -0.92 -1.71; Sn -1.99 0.78 -0.04; Sn -0.56 -1.68 1.48; Zn 2.21 -1.03 0.03; O -2.11 -0.79 -1.44; O -0.79 2.52 -0.44; O -0.23 -2.64 -0.52; O 1.48 -1.91 1.56; O 3.09 0.63 -0.21; Zn -0.72 0.56 3.06; Zn 0.92 3.13 0.23; O -2.22 1.70 1.86", "imaginary_wavenumber_cm⁻¹": 48}, "end": {"trapped_electrons": {"of_the_highest_filled_level": "Zn with 3 O has 19% (and gains 0.40 e), Sn with 5 O has 16% (and gains 0.71 e)", "closest_of_those_metals": "Zn–Sn at 2.71 Å, against 3.35 in the perfect film"}, "metals_about_the_emptied_site": "SnZn2"}, "end_over_the_start_eV": {"r²SCAN": -0.2, "HSE06": -0.23, "DD-PBE0": -0.24, "HISS": -0.32, "HSE06, relaxed": -0.24}, "barrier_eV": {"r²SCAN": 1.6, "HSE06": 1.77, "DD-PBE0": 1.81, "HISS": 2.07, "HSE06, relaxed": 1.75}, "barrier's_range_across_methods": {"eV": 0.47, "percent_of_their_mean": 26}, "zero-point_change_eV": -0.06, "rates": {"100 °C": {"prefactor_THz": 56.0, "log10_of_the_rate_per_second": {"HSE06": -10.1, "DD-PBE0": -10.7, "HISS": -14.2, "HSE06, relaxed": -9.8}, "range_in_decades": 4.3}, "250 °C": {"prefactor_THz": 45.0, "log10_of_the_rate_per_second": {"HSE06": -3.4, "DD-PBE0": -3.8, "HISS": -6.3, "HSE06, relaxed": -3.2}, "range_in_decades": 3.1}, "400 °C": {"prefactor_THz": 41.0, "log10_of_the_rate_per_second": {"HSE06": 0.4, "DD-PBE0": 0.1, "HISS": -1.9, "HSE06, relaxed": 0.5}, "range_in_decades": 2.4}}, "notes": ["At the saddle, in r²SCAN, the highest filled level lies over the conduction edge or within 0.3 eV of it, so in a larger cell the band may take its electrons."]}], "notes": ["The search went on past any minimum in which its electrons stayed on the same two metals, or in the same lone pair of a Sn, Sb or Ge, and counted that as its own site."]}], "note_on_the_runs": "A run of rough relaxations has up to four, with the time of all and the steps of the longest.", "run_times": ["rough r²SCAN relaxations of a search, in our DFT code, 7 runs (154 atoms): 353 to 991 s each on 4 vCPUs (AMD EPYC, Intel Xeon).", "rough r²SCAN bands, with their saddles and descents, in our DFT code, 36 runs (154 atoms): 204 to 5,917 s each on 4 vCPUs (AMD EPYC, Intel Xeon).", "r²SCAN saddle search and single point, in our DFT code, 4 runs (154 atoms): 689 to 1,243 s each on 8 vCPUs (Intel Xeon).", "single points in HSE06, DD-PBE0, HISS, with the search for lower states, in our DFT code, 4 runs (154 atoms): 711 to 1,921 s each on 16 vCPUs (AMD EPYC, Intel Xeon).", "HSE06 saddle search and single point, in our DFT code, 2 runs (154 atoms): 589 to 2,217 s each on 16 vCPUs (AMD EPYC, Intel Xeon).", "r²SCAN relaxation and single point, in our DFT code, 5 runs (154 atoms): 440 to 973 s each on 8 vCPUs (Intel Xeon).", "HSE06 relaxation and single point, in our DFT code, 3 runs (154 atoms): 576 to 731 s each on 16 vCPUs (Intel Xeon).", "the whole cell's rough r²SCAN force constants, by finite differences, in our DFT code, 6 runs (154 atoms): 2,244 to 5,257 s each on 16 vCPUs (AMD EPYC, Intel Xeon).", "single points in HSE06, DD-PBE0, HISS, with the search for lower states, in our DFT code, 3 runs (154 atoms): 35 to 47 s each on one H100.", "HSE06 saddle search and single point, in our DFT code, 2 runs (154 atoms): 28 to 56 s each on one H100.", "HSE06 relaxation and single point, in our DFT code (154 atoms): 50 s on one H100.", "single points in HSE06, DD-PBE0, HISS, with the search for lower states, in our DFT code (154 atoms): 2,347 s on 32 vCPUs (Intel Xeon)."]}